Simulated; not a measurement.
{"series": "Core-level shifts of Au in monoclinic HfO₂", "what_changes": "its site, its partner and the charge", "about": "These values are gathered from the members' own records, and the series may have further members that aren't given here. A pair of members is compared in the methods that have both. The methods disagree on it if two put it in opposite orders, each by more than any stated margin, and it's otherwise too close to tell if one is within that margin. Signs are counted likewise. A percentage is null where the mean size is within the margin. Agreement between methods doesn't show that they're right.", "quantities": [{"quantity": "its Au 4f shift, against the line of Au_Hf(-3) in the same crystal, in eV", "methods_and_checks": ["Each is a ΔSCF shift in VASP, with a whole core hole, on r²SCAN's structure in a cell of 144 sites, and is positive for a higher binding energy. A small v is a vacancy. This method missed its lab check: r²SCAN's shifts of hosts' atoms were a mean 56% off those measured for the same bonds at surfaces, at interfaces and in films, mostly too large at charged defects and too small at neutral ones, and its shifts of guests were 89% off. That of Si–H in silicon had the wrong sign, and no metal's line was checked. Au's PAW file holds its 5s and 5p shells frozen. It wasn't tested, but in our tests on gas molecules such files made W's and Pt's 4f shifts 31 and 4% larger than all-electron ΔSCF's in PySCF."], "members": [{"member": "Au_Hf(+1)", "note": "The Au has 6 O at 1.97 to 2.11 Å. With the hole the lowest empty level lies only 0.07 eV in r²SCAN and 0.04 eV in PBEsol above the highest filled one, at this k-point, and the far atoms feel only part of the charge that they do of a hole in the perfect crystal (69% in r²SCAN and 59% in PBEsol). So some charge may have fallen towards that hole, or another final state may lie close by, and this shift is less sure.", "r²SCAN": 4.89, "HSE06": 5.6, "PBEsol": 4.54}, {"member": "Au_Hf(-1)", "note": "The Au has 4 O at 1.96 to 2.03 Å. With the hole the lowest empty level lies only 0.19 eV in PBEsol above the highest filled one, at this k-point. So some charge may have fallen towards that hole, or another final state may lie close by, and this shift is less sure.", "r²SCAN": 2.72, "HSE06": 3.15, "PBEsol": 2.52}, {"member": "Au_i(+1)", "note": "The Au has 6 O at 2.07 to 2.60 Å and 4 Hf at 2.65 to 2.83 Å.", "r²SCAN": 1.78, "HSE06": 1.89, "PBEsol": 1.73}, {"member": "Au_i(+3)", "note": "The Au has 4 O at 1.98 to 1.99 Å and 2 Hf at 2.64 Å. With the hole the lowest empty level lies only 0.18 eV in PBEsol above the highest filled one, at this k-point. So some charge may have fallen towards that hole, or another final state may lie close by, and this shift is less sure.", "r²SCAN": 4.62, "HSE06": 5.12, "PBEsol": 4.33}], "agreement": {"margin": 0.1, "all methods": {"on_each_member's_sign": {"agree": 4, "disagree": 0}, "on_each_pair's_order": {"agree": 6, "disagree": 0}}, "HSE06 against r²SCAN": {"on_each_member's_sign": {"agree": 4, "disagree": 0}, "on_each_pair's_order": {"agree": 6, "disagree": 0}, "mean_difference": 0.437, "mean_absolute_difference_as_percent_of_the_mean_size": 12.5, "mean_absolute_difference_in_changes_between_members_as_percent_of_their_mean_size": 16.7}, "PBEsol against r²SCAN": {"on_each_member's_sign": {"agree": 4, "disagree": 0}, "on_each_pair's_order": {"agree": 6, "disagree": 0}, "mean_difference": -0.222, "mean_absolute_difference_as_percent_of_the_mean_size": 6.4, "mean_absolute_difference_in_changes_between_members_as_percent_of_their_mean_size": 8.8}}}]}